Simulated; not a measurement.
{"formula": "SrCu4Sb2", "space_group": "P4_2/mnm", "property": "plasma frequency and Fermi velocity", "method": {"name": "r²SCAN", "program": "The DFT code and BoltzTraP2 26.3.1", "known_error": "In our tests on 28 metals, its plasma frequencies missed the measured ones by 13% in the median and were mostly too high, most of all in the magnets Fe and FeSn, at 1.7 and 2.6 times the measured."}, "notes": ["BoltzTraP2 interpolated the bands from 520 irreducible k-points. The sums over the Fermi surface are at 300 K, without spin–orbit coupling. The plasma frequency is Drude's, unscreened. All electrons are taken to have one mean free path λ, which isn't calculated. Correlations that make electrons heavier are left out."], "structure": {"cell": {"a": 8.098, "c": 4.075}, "sites": [["Sr", "2a", 0, 0, 0], ["Cu", "8i", 0.1367, 0.5768, 0], ["Sb", "4f", 0.2772, 0.2772, 0]], "relaxed_in": "r²SCAN", "starting_structure": "a guess, made by putting other elements into a known structure and scaling its cell"}, "values": {"plasma_frequency_eV": 3.57, "rms_fermi_velocity_1e5_m_per_s": 5.78, "resistivity_times_mean_free_path_1e-16_ohm_m2": 24.0, "lowest_plasma_frequency_eV": 3.18, "highest_plasma_frequency_eV": 4.24, "resistivity_times_mean_free_path_along_best_axis_1e-16_ohm_m2": 17.2, "resistivity_times_mean_free_path_along_worst_axis_1e-16_ohm_m2": 30.0}, "ground_state": {"method": "r²SCAN", "program": "dft", "energy_above_hull_meV_per_atom": 116, "magnetic_order": "none"}, "notes_on_the_results": {"notes": ["The plasma frequency is 3.18 eV in the ab plane and 4.24 along c, with a root mean square of 3.57. On their own k-mesh, these sums have 0.28 states per eV and atom at the Fermi level.", "The resistivity times λ is 30.0 × 10⁻¹⁶ Ω m² in the ab plane and 17.2 along c, with a harmonic mean of 24.0.", "The remaining notes are on the crystal's structure and ground state.", "Another structure of this formula, one built by analogy with a form of SrAg₄Sb₂, in space group R-3m, lies 52 meV per atom below the crystal."]}, "run_times": {"this_property": ["r²SCAN single point with band energies, 7 runs (14 atoms, 160 k-points): from 13 s (bands at 42 k-points) to 56 s (bands at 320 k-points) on 16 vCPUs, summing to 3.4 min.", "BoltzTraP2, band interpolation and Boltzmann transport, 4 runs (14 atoms, 6 bands): from 5 s (42 irreducible k-points) to 6 s (520 irreducible k-points) on 4 vCPUs (AMD EPYC), summing to 21 s.", "Together these used 56 vCPU-minutes."]}}